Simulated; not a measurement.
{"formula": "ZnGa8", "space_group": "I4/mmm", "property": "Bader charges", "method": {"name": "r²SCAN, with Bader's analysis of the density", "program": "our DFT code", "known_error": "In our tests on over 100 crystals, our DFT code's and VASP's mean charges of an element differed by 0.01 e in the median, and by about 0.3 e at most, in perchlorates, where our DFT code's match a calculation with all the electrons."}, "notes": ["A Bader charge is not an oxidation state: in a salt it's usually smaller, and in an alloy it also counts how the atoms share the space.", "Our own script averages the atoms' charges, and gives any maximum of the density on a bond between two like atoms of a non-metal or metalloid to those atoms.", "Electrons between the atoms, as in an electride, count as an atom's unless the density has a maximum there."], "values": {"mean_charges_e": {"Zn": 0.09, "Ga": -0.01}, "mean_basin_volumes_Å3": {"Zn": 15.4, "Ga": 17.7}}, "structure": {"cell": {"a": 8.733, "c": 4.11}, "sites": [["Zn", "2a", 0, 0, 0], ["Ga", "8h", 0.3366, 0.3366, 0], ["Ga", "8i", 0.33, 0, 0]], "relaxed_in": "r²SCAN", "starting_structure": "a guess, made by putting other elements into a known structure and scaling its cell"}, "ground_state": {"method": "r²SCAN", "program": "our DFT code", "energy_above_hull_meV_per_atom": 134, "magnetic_order": "none"}, "run_times": {"this_property": ["Our DFT code, r²SCAN single point with Bader charges (9 atoms, 648 k-points): 24 s on 4 vCPUs (AMD EPYC)."]}}